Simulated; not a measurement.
{"reaction": "HCl + cyclo[OSiH2OSiH2OSiH2OSiH2] → HOSiH2OSiH2OSiH2OSiH2Cl", "site": "cyclo[OSiH2OSiH2OSiH2OSiH2] stands for a siloxane ring of four Si. The surface is silica.", "what": "Exchange, which opens the ring. It breaks H–Cl and Si–O, and makes H–O and Si–Cl.", "about": "In area-selective deposition, unwanted growth often starts at a few sites or flaws of the surface that should stay bare. This is one first reaction at such a site, of a precursor, a fragment of one, an inhibitor, a co-reactant or a by-product. The second reactant is a small molecule that stands for one site of a surface, and its other groups only cap the bonds that would go on into the solid. It's free in the gas, so it lacks the solid's stiffness, crowding and neighbouring sites, and a cap that bends round and binds can set a value or a trend. Each molecule is taken as a monomer, though some dimerise, as many of Al's do. The entropies and rates are those of two free molecules, so they don't give a chance of sticking to a surface. The reaction was listed by rule, so the same pair may react faster in another way, and its molecules may never have been made. A complex may be held by a cap, and needn't be the lowest. Formulas show which atoms were joined at the start, and no multiple bonds.", "method": {"program": "PySCF 2.15.1, in Gaussian basis sets with density fitting. Elements beyond Kr have scalar-relativistic core potentials, and lighter ones no relativity.", "search": "The learned potential OrbMol-v2 searched each molecule's shapes, conformers and spins. It sought the path from random guesses with the bonds half made, and by drawing the free molecules together, and followed each saddle down on both sides. Isomers of one complex are taken to interconvert freely.", "structures": "The lowest few forms of each molecule and the lowest path's saddles were relaxed in ωB97X-D3(BJ), in def2-TZVP with def2-SVP on C and H. So were that path's intermediates, and the reactants' complex and the deepest one where the potential binds them by over 34 kJ/mol, in one whole spin. That functional also gave the harmonic vibrations (by finite differences), the dipoles, the Mayer bond orders and the Hirshfeld charges, whose free atoms are spherical, spin-restricted Hartree–Fock ones.", "energies": "Single points on those structures in def2-TZVPD, with no counterpoise correction. ωB97M-V is the main method, and each molecule has the spin that is lowest in it. Open shells are unrestricted, and so is a singlet saddle, pair's complex or molecule with a partly filled d shell, where ωB97X-D3(BJ) finds that lower. Those states were tested for stability only in that functional, from which the others start. The d⁰ molecules of Cr, Ru and Os were tested too, unless a doubt says otherwise, but are taken as open shells only where all four functionals prefer that by 8 kJ/mol or more, since exact exchange favours it. Other singlet molecules are restricted and untested. r²SCAN has no exact exchange, and usually puts barriers too low. Spin–orbit coupling is left out, but for the levels of free O, OH and halogen atoms, which are from separate first-order PBE0 runs in our DFT code.", "CCSD(T)": "On restricted Hartree–Fock orbitals with a frozen core, in def2-TZVPP, plus MP2's change on going to def2-QZVPP. It isn't extrapolated to a complete basis. Transition metals' outer s and p shells, and the d shells of Ga to Br and In to I, are correlated in these valence bases with no counterpoise correction, which overbinds their saddles and complexes (by up to 26 kJ/mol, or 39%, in a few tests in MP2).", "thermal_terms": "Ideal gases at 1 bar, of rigid rotors with unscaled harmonic vibrations, each in one conformer. The entropy of modes under about 100 cm⁻¹ is damped by Grimme's formula. All the methods share these terms.", "rates": "Transition-state theory from the free reactants over each saddle, with Eckart's tunnelling. That is in series with their meeting, as hard spheres 5 Å across, and with the products' parting, by detailed balance with such a meeting (or for a single product, with its falling apart at kT/h). They're forward rates, in the limit of high pressure, with any complex in a steady state. An error of 10 kJ/mol changes one eightfold at 300 °C. The shared entropies' error can be tenfold too, and isn't in the spread."}, "known_errors": ["Against measurements on small molecules, ωB97M-V missed three of our five marks. Its reaction enthalpies are off by 7 kJ/mol on average (8%) in 27 cases with no transition metal, which passed, and by 20 (24%) in 14 with one, which missed. Its 16 rates of abstraction are off threefold on average, which passed. Its 12 other rates are off twentyfold, and their changes between like cases by 106%, which missed. The worst are its only two of transition metals: Ti(NMe2)4 with NH3 is ten million times too slow, for no known reason, and Fe(CO)4 with H2, which changes spin, 20,000 times too fast. Its 20 activation energies are off by 7 kJ/mol (42%), which missed. In that order CCSD(T), which lacks that Ti case, is off by 6%, 16%, elevenfold, eightfold and 21%. Four more cases have no calculated rate. Nearly all the rates are of silanes and germanes, and none is of Mo, W, Ru, Rh or Ir, nor of an exchange between centres, a silylation, an addition to an oxo or a transfer of O.", "In 47 random cases with a rate, most of them small, a separate search from other random starts gave one over ten times higher in 1 (2%), by 300,000 times, and over ten times lower in 2.", "DFT refines only the potential's lowest saddle for a stage, unless that fails. ", "No site's model was checked against a measurement on a surface. So a small difference between two sites may be chance."], "molecules": {"HCl": {"spin": "singlet", "reacting_bonds": ["H–Cl 1.28 Å, order 0.99"], "dipole_D": 1.26, "symmetry_number": 1}, "cyclo[OSiH2OSiH2OSiH2OSiH2]": {"spin": "singlet", "reacting_bonds": ["Si–O 1.63 Å, order 1.12"], "charges_e": ["Si +0.50"], "dipole_D": 0.0, "symmetry_number": 4}, "HOSiH2OSiH2OSiH2OSiH2Cl": {"spin": "singlet", "reacting_bonds": ["H–O 0.96 Å, order 0.93", "Si–Cl 2.06 Å, order 1.10"], "charges_e": ["Si +0.42"], "dipole_D": 1.8, "symmetry_number": 1}}, "the_parted_bond_in_the_product": "H–Cl 4.16 Å, order 0.00", "reaction_enthalpy_at_298_K_kJ_mol": {"ωB97M-V": 8.0, "PW6B95-D3(BJ)": 4.2, "PBE0-D3(BJ)": 4.2, "r²SCAN-D4": 8.4, "CCSD(T)": 15.5, "range": "11.3 kJ/mol, 140% of their mean size", "signs": "agree"}, "of_which_zero_point_kJ_mol": 12.1, "reaction_entropy_at_298_K_J_mol_K": -120.7, "ωB97M-V_reaction_free_energy_at_1_bar_kJ_mol": {"100 °C": 53.2, "200 °C": 65.3, "300 °C": 77.3, "400 °C": 89.2}, "paths": [{"whole_spin": "singlet", "tries": 128, "path": "The lowest found. A lower one may exist.", "stages": [{"saddle_between": "the reactants' complex and the product, by descents on the potential, whose saddle is like this one", "imaginary_mode_cm-1": "174i", "enthalpy_over_the_free_reactants_at_298_K_kJ_mol": {"ωB97M-V": 78.4, "PW6B95-D3(BJ)": 76.3, "PBE0-D3(BJ)": 68.4, "r²SCAN-D4": 72.3, "CCSD(T)": 88.7, "range": "20.3 kJ/mol, 26% of their mean size", "signs": "agree"}, "of_which_zero_point_kJ_mol": 8.9, "entropy_at_298_K_J_mol_K": -146.6, "parting": ["H–Cl 1.80 Å, order 0.32", "Si–O 1.78 Å, order 0.76"], "forming": ["H–O 1.05 Å, order 0.67", "Si–Cl 2.53 Å, order 0.54"], "charge_on_the_first_reactants_atoms_e": -0.17, "structure_Å": "Cl 0.00 0.00 0.00; H -1.27 0.09 -1.27; O -4.06 1.92 -1.94; Si -4.50 3.46 -1.56; H -5.84 3.71 -2.13; H -4.50 3.57 -0.08; O -3.45 4.52 -2.21; Si -1.82 4.72 -2.25; H -1.40 5.41 -1.01; H -1.49 5.51 -3.46; O -1.10 3.26 -2.35; Si -0.47 2.11 -1.30; H -0.81 2.66 0.02; H 0.91 1.97 -1.78; O -1.57 0.86 -1.91; Si -3.03 1.01 -2.78; H -3.52 -0.38 -2.85; H -2.69 1.59 -4.09"}]}], "rates": {"°C": [100, 200, 300, 400], "log10_rate_constant_cm3_per_molecule_and_s": {"ωB97M-V": [-25.0, -22.5, -20.8, -19.6], "PW6B95-D3(BJ)": [-24.7, -22.3, -20.6, -19.5], "PBE0-D3(BJ)": [-23.6, -21.4, -19.9, -18.8], "r²SCAN-D4": [-24.2, -21.8, -20.3, -19.1], "CCSD(T)": [-26.5, -23.6, -21.8, -20.4], "range": [2.9, 2.2, 1.9, 1.6]}, "ωB97M-V_log10_chance_per_collision": [-15.6, -13.1, -11.5, -10.3], "ωB97M-V_limited_at_300_°C_by": "a saddle", "ωB97M-V_tunnelling_factor_at_the_highest_saddle": [1.0, 1.0, 1.0, 1.0]}, "doubts": ["Some of these results are doubtful; see the notes after them."], "notes_on_the_results": {"doubts": ["On the potential the singlet saddle's descent towards the products stops in a strained form, about 72 kJ/mol over them. The way between the two wasn't sought, so the barrier may be higher."]}, "run_times": ["search over shapes, conformers and spins, with the learned potential OrbMol-v2, 3 runs (2 to 18 atoms): 10 to 186 s each on 4 vCPUs (AMD EPYC, Intel Xeon).", "ωB97X-D3(BJ) relaxations and vibrations, and single points in four functionals, in PySCF (2 atoms): 8 s on 4 vCPUs (AMD EPYC).", "ωB97X-D3(BJ) relaxations and vibrations, and single points in four functionals, in PySCF, 2 runs (16 to 18 atoms): 630 to 1,250 s each on 16 vCPUs (AMD EPYC, Intel Xeon).", "search for a reaction's path, with the learned potential OrbMol-v2, 2 runs (18 atoms): 462 to 551 s each on 16 vCPUs (AMD EPYC).", "ωB97X-D3(BJ) saddle search and vibrations, and single points in four functionals, in PySCF (18 atoms): 946 s on 16 vCPUs (AMD EPYC).", "CCSD(T) in a triple-zeta basis, and MP2 in that and a quadruple-zeta one, in PySCF, 3 runs (16 to 18 atoms): 2,410 to 4,446 s each on 32 vCPUs (AMD EPYC, Intel Xeon).", "CCSD(T) in a triple-zeta basis, and MP2 in that and a quadruple-zeta one, in PySCF (2 atoms): 4 s on 4 vCPUs (AMD EPYC)."]}